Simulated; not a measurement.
{"material": "P-3m1 Sb₂Te(0001) on Fm-3m K₂SiF₆(111)", "family": "metals on semiconductors and insulators", "design": {"substrate": "K2SiF6", "film": "Sb2Te", "fit": 1}, "method": "One abrupt interface between two stoichiometric slabs in vacuum, at 0 K, with the film strained to the substrate. Indices are on the axes of each space group's standard setting. Each crystal was relaxed beforehand in r²SCAN+rVV10 in VASP. The learned potential PET-MAD ranked its faces and endings, and with D3 chose the arrangement, and but for magnetic metals and some other magnets set the film's thinning and inner displacements and each slab's far face, which DFT holds as they are. r²SCAN+rVV10 in our DFT code (PAW, 480 eV, dipole correction) relaxed up to 6 Å on each side of the interface, and the same atoms of each slab alone, for up to three pairs of endings. The values are those of the pair with the highest work of separation less the cost of its two cuts, which is the potential's less what the bare slabs gain in DFT. Band edges are those of the unstrained bulk crystals in HSE06, plus any spin–orbit shift from r²SCAN in VASP, lined up by the atoms' potentials in each slab's middle, and followed to the interface along any field there.", "check_against_measurements": {"summary": "The barriers were compared with published measurements on 249 pairs, whatever face was measured and with a pair's two barriers related by its measured gap, and were 0.45 eV off for electrons and 0.53 for holes (root mean square), with the largest misses on wide gaps. Their differences between two substrates under one metal beat predicting none, though for electrons only narrowly without the gaps of over 5 eV, but those between two metals on one substrate didn't: they were 0.44 eV off against 0.38, though 70% of those measured at 0.2 eV or more had the right sign. The works were compared with those of 62 pairs, mostly from liquid drops on ceramics or glass and then raised by 28% (the median by which the solid metals' calculated surface energies exceed their liquids' measured surface tensions), and were 0.76 J/m² too high on average, most of all on nitrides, SiC and diamond, and their differences were worse than predicting none (1.04 against 0.54 J/m²). The dipole is unchecked. Where two metals' barriers were calculated to differ by 0.65 eV or more, the measured difference was typically a third of that, so a ranking of metals is the calculation's, and may not hold in real contacts. The 25 electron barriers that were calculated at 0.6 eV or less, with 1.5 eV or more for holes, were 0.5 eV too low on average. About a fifth of the library was added after this comparison: most of its magnets, ordered alloys and semimetals, every crystal of over 24 atoms, and those with Pr, Nd or a noble gas. Eleven electron barriers with those metals, seven of them Cr's, were then 0.77 eV off, or 0.43 without Cr on BN, which was 2.2 eV too low. Three more were stopped unfinished.", "properties": {"electron barrier": {"bar": "missed, with an error in a change of substrate of 0.63 eV, against a bar of 0.40 and 1.31 for predicting no change", "least_change_taken_as_resolved": "0.65 eV"}, "hole barrier": {"bar": "missed, with an error in a change of substrate of 0.80 eV, against a bar of 0.40 and 1.71 for predicting no change", "least_change_taken_as_resolved": "0.8 eV"}}, "failed": {"a barrier's change between two metals on one substrate": "an error of 0.44 eV, against a bar of 0.40 and 0.38 for predicting no change", "work of separation": "an error in a change of 1.04 J/m², against a bar of 0.45 and 0.54 for predicting no change"}}, "known_limit": "Against measurements of liquid metals on crystals with a gap, this method's works of separation did worse than predicting no change. They are those of ideal, clean faces, and can be many times the measured ones, above all on diamond, SiC and nitrides. Our DFT code often warns that a k-mesh, which is shifted off Γ, lacks the crystal's symmetry. For 107 bulk crystals with that warning, the HSE06 gaps were within 0.1 eV of VASP's. Its effect on the slabs is untested.", "warnings": ["Nothing tests how far the two crystals would react in time, or whether this interface could be grown. Other faces, endings or oxygen contents can give very different values."], "caution": "Some of these results are doubtful; see the notes after them.", "substrate": {"formula": "K2SiF6", "space_group": "Fm-3m", "lattice_lengths_A": [7.905, 7.905, 7.905], "face": "(111)", "cells_in_the_ending": 1, "outer_planes_before_relaxing": "KF₃, Si at 1.1 Å, KF₃ at 2.2 Å", "on_the_relaxed_bare_face": "each element's outermost atom lies at a depth of 0.0 Å for K, 0.1 Å for F and 1.1 Å for Si", "hse06_gap_eV": 10.2, "r2scan_rvv10_gap_without_spin_orbit_coupling_eV": 8.76, "spin_orbit_coupling_included": false, "bare_ionisation_energy_eV": 9.52, "bare_electron_affinity_eV": -0.68}, "film": {"formula": "Sb2Te", "space_group": "P-3m1", "lattice_lengths_A": [4.316, 4.316, 17.768], "face": "(0001)", "cells_in_the_ending": 1, "outer_planes_before_relaxing": "Te, Sb at 1.7 Å", "on_the_relaxed_bare_face": "each element's outermost atom lies at a depth of 0.0 Å for Te and 1.7 Å for Sb", "note": "The lattice lengths are the unstrained crystal's, and the bare levels the strained film's.", "bare_work_function_eV": 4.12}, "fit": "7 cells of Sb₂Te(0001) on 4 of K₂SiF₆(111), with [1-540] along [10-1], in 108.2 Å² and 207 atoms; the film is strained by −2.1% and −2.1% in the plane and +3.5% along its normal", "values": {"electron_barrier_eV": 4.52, "hole_barrier_eV": 5.68, "work_of_separation_J_per_m2": 0.18, "shortest_distance_across_A": 3.41, "interface_dipole_eV": 0.28}, "standard_errors": {"work_of_separation_J_per_m2": 0.01, "electron_barrier_eV": 0.11, "hole_barrier_eV": 0.11, "interface_dipole_eV": 0.11, "shortest_distance_across_A": 0.03}, "definitions": {"electron_barrier_eV": "The substrate's conduction edge less the Fermi level.", "hole_barrier_eV": "The Fermi level less the substrate's valence edge.", "work_of_separation_J_per_m2": "The energy to part the interface into two relaxed slabs, with the film still strained.", "shortest_distance_across_A": "The shortest distance between an atom of the substrate and one of the film.", "interface_dipole_eV": "How far joining raises the film's levels against the substrate's, from where a common vacuum level puts them.", "standard_errors": "Rough allowances for tied endings, a field in a slab, charge in r²SCAN's bands or a semimetal's gap on the k-mesh. They aren't statistical, and leave out the method's own error."}, "search": ["the learned potential PET-MAD, with D3's dispersion, relaxed 32 placings of 2 pairs of endings, and has a work of separation of 0.22 J/m² for this one", "K₂SiF₆ ends, before relaxing and in one cell of its face, in KF₃, Si at 1.1 Å, KF₃ at 2.2 Å", "Sb₂Te ends, before relaxing and in one cell of its face, in Te, Sb at 1.7 Å"], "other_endings": ["in the same DFT with Sb₂Te ending in Sb, Sb at 1.5 Å, which ranks 0.01 J/m² behind: electron barrier 4.41 eV, hole barrier 5.79 eV, dipole +0.37 eV and work of separation 0.17 J/m², with a bare work function of 4.10 eV for Sb₂Te and Sb–F nearest across (its joined cell's furthest atom, of K, moved 0.16 Å)", "another pair of endings ties with the first, in this ranking or in the potential's alone, so its values could have come first"], "bonding": "shortest distance across 3.41 Å (Te–F, the film's atom first); contacts within 1.17 times their covalent radii and 0.7 Å of both atoms' shortest: Te–K 4.6 per nm² at 3.49–3.98 Å", "structure": {"cell_A": [[11.179, 0.0, 0.0], [-5.589, 9.681, 0.0], [0.0, 0.0, 48.0]], "symbols": "K F F F Si F F F K K F F F Si F F F K K F F F Si F F F K K F F F Si F F F K K F F F Si F F F K K F F F Si F F F K K F F F Si F F F K K F F F Si F F F K K F F F Si F F F K K F F F Si F F F K K F F F Si F F F K K F F F Si F F F K K F F F Si F F F K K F F F Si F F F K K F F F Si F F F K K F F F Si F F F K Sb Sb Sb Sb Te Sb Te Sb Te Sb Sb Sb Sb Te Sb Te Sb Te Sb Sb Sb Sb Te Sb Te Sb Te Sb Sb Sb Sb Te Sb Te Sb Te Sb Sb Sb Sb Te Sb Te Sb Te Sb Sb Sb Sb Te Sb Te Sb Te Sb Sb Sb Sb Te Sb Te Sb Te", "substrate_atoms": 144, "positions_from_the_learned_potential_A": [[-0.0, 3.22, 6.61], [4.38, 0.69, 6.71], [2.79, 3.44, 6.71], [1.2, 0.69, 6.71], [2.79, 4.84, 7.67], [-1.6, 4.15, 8.66], [-0.0, 1.38, 8.66], [1.59, 4.15, 8.66], [2.79, 1.61, 8.87], [2.79, 4.84, 11.17], [1.59, 2.31, 11.33], [2.79, 0.23, 11.33], [4.0, 2.31, 11.33], [2.79, 1.61, 12.31], [4.0, 0.92, 13.29], [2.79, 3.0, 13.29], [1.59, 0.92, 13.29], [-0.0, 3.23, 13.45], [2.79, 1.61, 15.73], [-1.2, 3.92, 15.89], [-0.0, 1.84, 15.89], [1.2, 3.92, 15.89], [-0.0, 3.23, 16.87], [1.2, 2.53, 17.85], [-0.0, 4.61, 17.85], [-1.2, 2.53, 17.85], [2.79, 4.84, 18.01], [0.01, 3.23, 20.31], [4.39, 0.71, 20.54], [2.81, 3.46, 20.53], [1.2, 0.68, 20.5], [0.0, 0.01, 21.51], [-1.61, 4.14, 22.49], [0.02, 1.41, 22.45], [1.59, 4.15, 22.48], [2.79, 1.62, 22.53], [-2.8, 8.06, 6.61], [1.58, 5.53, 6.71], [-0.01, 8.28, 6.71], [-1.59, 5.53, 6.71], [-0.0, 9.68, 7.67], [-4.4, 8.99, 8.66], [-2.8, 6.22, 8.66], [-1.2, 8.99, 8.66], [-0.0, 6.45, 8.87], [-0.0, 9.68, 11.17], [-1.2, 7.15, 11.33], [0.0, 5.07, 11.33], [1.2, 7.15, 11.33], [-0.0, 6.45, 12.31], [1.2, 5.76, 13.29], [-0.0, 7.84, 13.29], [-1.2, 5.76, 13.29], [-2.79, 8.07, 13.45], [-0.0, 6.45, 15.73], [-4.0, 8.76, 15.89], [-2.79, 6.68, 15.89], [-1.59, 8.76, 15.89], [-2.79, 8.07, 16.87], [-1.59, 7.37, 17.85], [-2.79, 9.45, 17.85], [-4.0, 7.37, 17.85], [-0.0, 9.68, 18.01], [-2.79, 8.07, 20.31], [1.61, 5.53, 20.51], [-0.0, 8.33, 20.52], [-1.59, 5.54, 20.53], [-2.79, 4.84, 21.51], [-4.38, 8.99, 22.47], [-2.81, 6.23, 22.48], [-1.19, 8.99, 22.49], [0.01, 6.47, 22.46], [5.59, 3.22, 6.61], [9.97, 0.69, 6.71], [8.38, 3.44, 6.71], [6.79, 0.69, 6.71], [8.38, 4.84, 7.67], [3.99, 4.15, 8.66], [5.59, 1.38, 8.66], [7.18, 4.15, 8.66], [8.38, 1.61, 8.87], [-2.79, 4.84, 11.17], [7.18, 2.31, 11.33], [8.38, 0.23, 11.33], [9.59, 2.31, 11.33], [8.38, 1.61, 12.31], [9.59, 0.92, 13.29], [8.38, 3.0, 13.29], [7.18, 0.92, 13.29], [5.59, 3.23, 13.45], [8.38, 1.61, 15.73], [4.39, 3.92, 15.89], [5.59, 1.84, 15.89], [6.79, 3.92, 15.89], [5.59, 3.23, 16.87], [6.79, 2.53, 17.85], [5.59, 4.61, 17.85], [4.39, 2.53, 17.85], [-2.79, 4.84, 18.01], [5.59, 3.23, 20.31], [9.98, 0.69, 20.51], [8.4, 3.47, 20.51], [6.78, 0.71, 20.53], [5.59, 0.02, 21.52], [4.01, 4.16, 22.48], [5.59, 1.4, 22.49], [7.16, 4.14, 22.44], [8.39, 1.62, 22.54], [2.79, 8.06, 6.61], [7.17, 5.53, 6.71], [5.58, 8.28, 6.71], [4.0, 5.53, 6.71], [5.59, 9.68, 7.67], [1.19, 8.99, 8.66], [2.79, 6.22, 8.66], [4.39, 8.99, 8.66], [5.59, 6.45, 8.87], [5.59, 9.68, 11.17], [4.39, 7.15, 11.33], [5.59, 5.07, 11.33], [6.79, 7.15, 11.33], [5.59, 6.45, 12.31], [6.79, 5.76, 13.29], [5.59, 7.84, 13.29], [4.39, 5.76, 13.29], [2.79, 8.07, 13.45], [5.59, 6.45, 15.73], [1.59, 8.76, 15.89], [2.79, 6.68, 15.89], [4.0, 8.76, 15.89], [2.79, 8.07, 16.87], [4.0, 7.37, 17.85], [2.79, 9.45, 17.85], [1.59, 7.37, 17.85], [5.59, 9.68, 18.01], [2.8, 8.07, 20.31], [7.2, 5.54, 20.51], [5.58, 8.3, 20.53], [4.0, 5.54, 20.53], [2.8, 4.85, 21.52], [1.22, 8.99, 22.46], [2.79, 6.25, 22.47], [4.39, 9.01, 22.48], [5.6, 6.46, 22.53], [2.48, 5.44, 41.39], [0.88, 3.6, 39.84], [0.08, 5.91, 37.47], [2.48, 5.44, 35.92], [0.88, 3.6, 33.23], [0.08, 5.9, 31.5], [2.48, 5.44, 29.53], [0.89, 3.57, 27.55], [0.08, 5.89, 25.88], [-0.72, 8.21, 41.39], [-2.31, 6.37, 39.84], [-3.11, 8.67, 37.47], [-0.72, 8.21, 35.92], [-2.32, 6.36, 33.23], [-3.11, 8.67, 31.5], [-0.71, 8.21, 29.53], [-2.33, 6.36, 27.53], [-3.1, 8.67, 25.78], [-1.52, 4.06, 41.39], [8.07, 2.22, 39.84], [7.27, 4.52, 37.47], [-1.52, 4.06, 35.92], [8.06, 2.21, 33.23], [7.27, 4.52, 31.5], [-1.52, 4.06, 29.53], [8.07, 2.2, 27.51], [7.28, 4.54, 25.79], [1.68, 1.29, 41.39], [5.67, 9.13, 39.84], [-0.71, 1.76, 37.47], [1.68, 1.3, 35.92], [5.67, 9.13, 33.23], [-0.72, 1.75, 31.5], [1.68, 1.28, 29.53], [5.68, 9.13, 27.48], [-0.72, 1.75, 25.79], [6.47, 6.83, 41.39], [4.87, 4.98, 39.84], [4.08, 7.29, 37.47], [6.47, 6.83, 35.92], [4.87, 4.98, 33.23], [4.07, 7.28, 31.5], [6.46, 6.83, 29.53], [4.9, 5.0, 27.51], [4.07, 7.29, 25.8], [5.67, 2.68, 41.39], [4.08, 0.83, 39.84], [3.28, 3.14, 37.47], [5.67, 2.68, 35.92], [4.07, 0.83, 33.23], [3.27, 3.14, 31.5], [5.67, 2.68, 29.53], [4.07, 0.84, 27.5], [3.27, 3.15, 25.82], [3.28, 9.59, 41.39], [1.68, 7.75, 39.84], [6.47, 0.38, 37.47], [3.27, 9.59, 35.92], [1.68, 7.75, 33.23], [6.47, 0.37, 31.5], [3.28, 9.6, 29.53], [1.67, 7.77, 27.54], [6.47, 0.37, 25.79]], "relaxed_positions_A": [[-0.0, 3.22, 6.61], [4.38, 0.69, 6.71], [2.79, 3.44, 6.71], [1.2, 0.69, 6.71], [2.79, 4.84, 7.67], [-1.6, 4.15, 8.66], [-0.0, 1.38, 8.66], [1.59, 4.15, 8.66], [2.79, 1.61, 8.87], [2.79, 4.84, 11.17], [1.59, 2.31, 11.33], [2.79, 0.23, 11.33], [4.0, 2.31, 11.33], [2.79, 1.61, 12.31], [4.0, 0.92, 13.29], [2.79, 3.0, 13.29], [1.59, 0.92, 13.29], [0.0, 3.23, 13.45], [2.79, 1.61, 15.73], [-1.2, 3.92, 15.89], [0.0, 1.84, 15.89], [1.2, 3.92, 15.89], [0.0, 3.23, 16.87], [1.2, 2.53, 17.85], [0.0, 4.61, 17.85], [-1.2, 2.53, 17.85], [2.79, 4.84, 18.01], [0.01, 3.23, 20.3], [4.39, 0.71, 20.5], [2.81, 3.46, 20.51], [1.19, 0.68, 20.48], [-0.0, 0.0, 21.49], [-1.6, 4.14, 22.45], [0.02, 1.41, 22.42], [1.59, 4.15, 22.45], [2.79, 1.61, 22.52], [-2.8, 8.06, 6.61], [1.58, 5.53, 6.71], [-0.01, 8.28, 6.71], [-1.59, 5.53, 6.71], [-0.0, 9.68, 7.67], [-4.4, 8.99, 8.66], [-2.8, 6.22, 8.66], [-1.2, 8.99, 8.66], [-0.0, 6.45, 8.87], [0.0, 9.68, 11.17], [-1.2, 7.15, 11.33], [0.0, 5.07, 11.33], [1.2, 7.15, 11.33], [0.0, 6.45, 12.31], [1.2, 5.76, 13.29], [0.0, 7.84, 13.29], [-1.2, 5.76, 13.29], [-2.79, 8.07, 13.45], [0.0, 6.45, 15.73], [-4.0, 8.76, 15.89], [-2.79, 6.68, 15.89], [-1.59, 8.76, 15.89], [-2.79, 8.07, 16.87], [-1.59, 7.37, 17.85], [-2.79, 9.45, 17.85], [-4.0, 7.37, 17.85], [0.0, 9.68, 18.01], [-2.8, 8.07, 20.3], [1.61, 5.53, 20.49], [-0.0, 8.32, 20.48], [-1.59, 5.53, 20.5], [-2.79, 4.84, 21.48], [-4.38, 8.99, 22.44], [-2.8, 6.23, 22.44], [-1.2, 8.99, 22.44], [0.0, 6.47, 22.44], [5.59, 3.22, 6.61], [9.97, 0.69, 6.71], [8.38, 3.44, 6.71], [6.79, 0.69, 6.71], [8.38, 4.84, 7.67], [3.99, 4.15, 8.66], [5.59, 1.38, 8.66], [7.18, 4.15, 8.66], [8.38, 1.61, 8.87], [-2.79, 4.84, 11.17], [7.18, 2.31, 11.33], [8.38, 0.23, 11.33], [9.59, 2.31, 11.33], [8.38, 1.61, 12.31], [9.59, 0.92, 13.29], [8.38, 3.0, 13.29], [7.18, 0.92, 13.29], [5.59, 3.23, 13.45], [8.38, 1.61, 15.73], [4.39, 3.92, 15.89], [5.59, 1.84, 15.89], [6.79, 3.92, 15.89], [5.59, 3.23, 16.87], [6.79, 2.53, 17.85], [5.59, 4.61, 17.85], [4.39, 2.53, 17.85], [-2.79, 4.84, 18.01], [5.59, 3.23, 20.3], [9.98, 0.69, 20.49], [8.4, 3.46, 20.48], [6.78, 0.71, 20.49], [5.59, 0.02, 21.49], [4.01, 4.15, 22.45], [5.59, 1.4, 22.45], [7.17, 4.13, 22.42], [8.38, 1.62, 22.54], [2.79, 8.06, 6.61], [7.17, 5.53, 6.71], [5.58, 8.28, 6.71], [4.0, 5.53, 6.71], [5.59, 9.68, 7.67], [1.19, 8.99, 8.66], [2.79, 6.22, 8.66], [4.39, 8.99, 8.66], [5.59, 6.45, 8.87], [5.59, 9.68, 11.17], [4.39, 7.15, 11.33], [5.59, 5.07, 11.33], [6.79, 7.15, 11.33], [5.59, 6.45, 12.31], [6.79, 5.76, 13.29], [5.59, 7.84, 13.29], [4.39, 5.76, 13.29], [2.79, 8.07, 13.45], [5.59, 6.45, 15.73], [1.59, 8.76, 15.89], [2.79, 6.68, 15.89], [4.0, 8.76, 15.89], [2.79, 8.07, 16.87], [4.0, 7.37, 17.85], [2.79, 9.45, 17.85], [1.59, 7.37, 17.85], [5.59, 9.68, 18.01], [2.8, 8.07, 20.3], [7.2, 5.53, 20.48], [5.58, 8.29, 20.51], [4.0, 5.53, 20.5], [2.8, 4.84, 21.5], [1.22, 8.99, 22.42], [2.8, 6.24, 22.44], [4.38, 9.0, 22.46], [5.6, 6.45, 22.53], [2.48, 5.44, 41.41], [0.89, 3.6, 39.85], [0.09, 5.91, 37.49], [2.48, 5.45, 35.93], [0.88, 3.6, 33.25], [0.08, 5.9, 31.51], [2.48, 5.44, 29.52], [0.89, 3.58, 27.56], [0.08, 5.89, 25.88], [-0.71, 8.21, 41.41], [-2.31, 6.37, 39.85], [-3.11, 8.68, 37.49], [-0.71, 8.21, 35.93], [-2.31, 6.36, 33.25], [-3.11, 8.67, 31.51], [-0.72, 8.21, 29.52], [-2.33, 6.37, 27.52], [-3.11, 8.67, 25.77], [-1.51, 4.06, 41.41], [8.07, 2.22, 39.85], [7.27, 4.53, 37.49], [-1.51, 4.06, 35.93], [8.07, 2.22, 33.25], [7.27, 4.52, 31.51], [-1.52, 4.06, 29.52], [8.07, 2.21, 27.51], [7.27, 4.53, 25.8], [1.68, 1.3, 41.41], [5.68, 9.13, 39.85], [-0.71, 1.76, 37.49], [1.68, 1.3, 35.93], [5.67, 9.13, 33.25], [-0.71, 1.75, 31.51], [1.68, 1.28, 29.52], [5.68, 9.13, 27.47], [-0.72, 1.76, 25.8], [6.47, 6.83, 41.41], [4.88, 4.98, 39.85], [4.08, 7.29, 37.49], [6.47, 6.83, 35.93], [4.87, 4.98, 33.25], [4.08, 7.29, 31.51], [6.46, 6.83, 29.52], [4.9, 5.01, 27.52], [4.06, 7.29, 25.81], [5.68, 2.68, 41.41], [4.08, 0.84, 39.85], [3.28, 3.14, 37.49], [5.67, 2.68, 35.93], [4.08, 0.83, 33.25], [3.28, 3.14, 31.51], [5.67, 2.68, 29.52], [4.07, 0.85, 27.5], [3.27, 3.15, 25.82], [3.28, 9.59, 41.41], [1.68, 7.75, 39.85], [6.48, 0.38, 37.49], [3.28, 9.6, 35.93], [1.68, 7.75, 33.25], [6.47, 0.37, 31.51], [3.28, 9.6, 29.52], [1.67, 7.77, 27.55], [6.46, 0.37, 25.8]], "largest_force_eV_per_A": 0.019}, "notes_on_the_results": {"warnings": ["Sb₂Te has few states at its Fermi level, which its faces, strain or doping can therefore move, and it's calculated without spin–orbit coupling. On this k-mesh its slab shows a gap of 0.20 eV, within which that level is unsure, and the standard errors allow half of it."]}, "run_times": ["structure search with the learned potential PET-MAD and D3 (207 atoms): 535 s on 16 vCPUs (Intel Xeon).", "r²SCAN+rVV10 potentials and edges of a bulk crystal in our DFT code (9 atoms): 5 s on 16 vCPUs (AMD EPYC).", "HSE06 band edges of a bulk crystal in our DFT code (9 atoms): 10 s on 16 vCPUs (AMD EPYC).", "r²SCAN+rVV10 relaxation of a slab in our DFT code, 5 runs (63 to 207 atoms): 27 to 850 s each on 16 vCPUs (AMD EPYC).", "r²SCAN+rVV10 single point of a slab in our DFT code, 2 runs (207 atoms): 465 to 529 s each on 60 vCPUs (AMD EPYC, Intel Xeon).", "r²SCAN+rVV10 single point of a slab in our DFT code, 3 runs (63 to 144 atoms): 42 to 275 s each on 16 vCPUs (AMD EPYC)."]}